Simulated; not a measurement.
{"material": "Cmc2₁ Si₂N₂O(110) on P6₃mc AlN(11-20)", "family": "junctions of semiconductors and insulators", "design": {"substrate": "AlN", "film": "Si2N2O", "fit": 1}, "method": "One abrupt interface between two stoichiometric slabs in vacuum, at 0 K, with the film strained to the substrate. Indices are on the axes of each space group's standard setting. Each crystal was relaxed beforehand in r²SCAN+rVV10 in VASP. The learned potential PET-MAD ranked its faces and endings, and with D3 chose the arrangement, and but for magnetic metals and some other magnets set the film's thinning and inner displacements and each slab's far face, which DFT holds as they are. r²SCAN+rVV10 in our DFT code (PAW, 480 eV, dipole correction) relaxed up to 6 Å on each side of the interface, and the same atoms of each slab alone, for up to three pairs of endings. The values are those of the pair with the highest work of separation less the cost of its two cuts, which is the potential's less what the bare slabs gain in DFT. Band edges are those of the unstrained bulk crystals in HSE06, plus any spin–orbit shift from r²SCAN in VASP, lined up by the atoms' potentials in each slab's middle, and followed to the interface along any field there.", "check_against_measurements": {"summary": "The valence offsets were compared with published measurements on 103 pairs, whatever face was measured, and the conduction offsets on 40, many of them derived from measured gaps. They were 0.91 and 0.93 eV off (root mean square). Half of the valence offsets were within 0.38 eV, but 19 missed by over 1 eV, and the worst by 3.9 eV. Sorted afterwards, those with a face that is said to be made neutral by a partly filled plane, or with a warning of a field, did no better than predicting no change, and those with a gap of over 6 eV were about 1.2 eV off. The work and the dipole are unchecked. About a fifth of the library was added after this comparison: most of its magnets, ordered alloys and semimetals, every crystal of over 24 atoms, and those with Pr, Nd or a noble gas.", "properties": {"valence offset": {"bar": "missed, with a mean error in a change of 0.92 eV, against a bar of 0.35 and 1.76 for predicting no change", "least_change_taken_as_resolved": "0.95 eV"}, "conduction offset": {"bar": "missed, with a mean error in a change of 0.70 eV, against a bar of 0.35 and 1.42 for predicting no change", "least_change_taken_as_resolved": "0.95 eV"}}}, "warnings": ["Nothing tests how far the two crystals would react in time, or whether this interface could be grown. Other faces, endings or oxygen contents can give very different values."], "substrate": {"formula": "AlN", "space_group": "P6_3mc", "lattice_lengths_A": [3.102, 3.102, 4.972], "face": "(11-20)", "cells_in_the_ending": 1, "outer_planes_before_relaxing": "Al₂N₂, Al₂N₂ at 1.6 Å", "on_the_relaxed_bare_face": "each element's outermost atom lies at a depth of 0.0 Å for N and 0.2 Å for Al", "hse06_gap_eV": 5.64, "r2scan_rvv10_gap_without_spin_orbit_coupling_eV": 4.88, "spin_orbit_coupling_included": false, "bare_ionisation_energy_eV": 6.85, "bare_electron_affinity_eV": 1.2}, "film": {"formula": "Si2N2O", "space_group": "Cmc2_1", "lattice_lengths_A": [8.874, 5.489, 4.849], "face": "(110)", "cells_in_the_ending": 1, "outer_planes_before_relaxing": "SiN, O at 0.6 Å, N at 1.2 Å, Si₂ at 1.6 Å", "on_the_relaxed_bare_face": "each element's outermost atom lies at a depth of 0.0 Å for N, 0.4 Å for Si and 0.5 Å for O", "note": "The lattice lengths are the unstrained crystal's, and the bare levels the strained film's.", "hse06_gap_eV": 6.65, "r2scan_rvv10_gap_without_spin_orbit_coupling_eV": 5.54, "spin_orbit_coupling_included": false, "bare_ionisation_energy_eV": 7.98, "bare_electron_affinity_eV": 1.33}, "fit": "1 cell of Si₂N₂O(110) on 1 of AlN(11-20), with [001] along [0001], in 26.7 Å² and 88 atoms; the film is strained by +3.0% and +2.5% in the plane and −1.9% along its normal", "values": {"valence_offset_eV": -0.85, "conduction_offset_eV": 0.16, "work_of_separation_J_per_m2": 3.41, "shortest_distance_across_A": 1.72, "interface_dipole_eV": 0.29, "alignment": "straddling (type I), with the lower conduction edge in AlN and the higher valence edge in AlN"}, "standard_errors": {}, "definitions": {"valence_offset_eV": "The film's valence edge less the substrate's.", "conduction_offset_eV": "The film's conduction edge less the substrate's.", "work_of_separation_J_per_m2": "The energy to part the interface into two relaxed slabs, with the film still strained.", "shortest_distance_across_A": "The shortest distance between an atom of the substrate and one of the film.", "interface_dipole_eV": "How far joining raises the film's levels against the substrate's, from where a common vacuum level puts them."}, "search": ["the learned potential PET-MAD, with D3's dispersion, relaxed 32 placings, and has a work of separation of 3.42 J/m² for this one", "AlN ends, before relaxing and in one cell of its face, in Al₂N₂, Al₂N₂ at 1.6 Å", "Si₂N₂O ends, before relaxing and in one cell of its face, in SiN, O at 0.6 Å, N at 1.2 Å, Si₂ at 1.6 Å"], "other_endings": [], "bonding": "shortest distance across 1.72 Å (Si–N, the film's atom first); contacts within 1.17 times their covalent radii and 0.7 Å of both atoms' shortest: Si–N 3.7 per nm² at 1.72 Å, N–Al 3.7 per nm² at 1.88 Å, O–Al 3.7 per nm² at 2.10 Å", "structure": {"cell_A": [[4.972, 0.0, 0.0], [0.0, 5.372, 0.0], [0.0, 0.0, 50.4]], "symbols": "Al Al N N Al Al N N Al Al N N Al Al N N Al Al N N Al Al N N Al Al N N Al Al N N Al Al N N Al Al N N Al Al N N Al Al N N N Si O N Si Si N O Si N N Si O N Si Si N O Si N N Si O N Si Si N O Si N N Si O N Si Si N O Si N", "substrate_atoms": 48, "positions_from_the_learned_potential_A": [[4.87, 0.73, 7.72], [2.38, 4.64, 7.71], [3.11, 0.9, 7.54], [0.62, 4.48, 7.55], [0.0, 3.57, 9.03], [2.49, 1.8, 9.03], [3.08, 3.58, 9.06], [0.59, 1.79, 9.06], [4.96, 0.89, 10.64], [2.48, 4.48, 10.64], [3.06, 0.91, 10.62], [0.58, 4.47, 10.62], [4.96, 3.58, 12.17], [2.48, 1.79, 12.17], [3.07, 3.58, 12.17], [0.58, 1.79, 12.17], [4.96, 0.9, 13.72], [2.48, 4.48, 13.72], [3.07, 0.9, 13.72], [0.58, 4.48, 13.72], [4.96, 3.58, 15.27], [2.48, 1.79, 15.27], [3.07, 3.58, 15.27], [0.58, 1.79, 15.27], [4.96, 0.9, 16.82], [2.48, 4.48, 16.82], [3.07, 0.9, 16.82], [0.58, 4.48, 16.82], [4.96, 3.58, 18.37], [2.48, 1.79, 18.37], [3.07, 3.58, 18.37], [0.58, 1.79, 18.37], [4.96, 0.89, 19.92], [2.48, 4.48, 19.92], [3.07, 0.89, 19.92], [0.58, 4.47, 19.93], [4.95, 3.57, 21.47], [2.49, 1.79, 21.47], [3.07, 3.58, 21.44], [0.58, 1.78, 21.49], [4.95, 0.84, 23.0], [2.5, 4.45, 23.03], [3.07, 0.87, 23.0], [0.6, 4.45, 23.05], [4.88, 3.51, 24.49], [2.52, 1.82, 24.53], [3.1, 3.53, 24.46], [0.61, 1.72, 24.57], [0.77, 0.07, 42.86], [2.26, 5.06, 42.41], [2.8, 3.55, 42.3], [3.25, 0.89, 41.77], [4.97, 0.63, 41.49], [2.45, 2.34, 41.22], [0.75, 2.13, 40.91], [0.11, 4.83, 40.31], [4.93, 3.27, 39.85], [3.24, 2.84, 39.77], [0.76, 3.14, 38.32], [2.44, 2.74, 38.24], [2.65, 1.21, 37.7], [3.23, 3.89, 37.19], [4.93, 3.63, 36.87], [2.44, 5.34, 36.65], [0.74, 5.09, 36.32], [0.17, 2.4, 35.81], [4.93, 0.87, 35.28], [3.24, 0.47, 35.19], [0.76, 0.75, 33.75], [2.44, 0.34, 33.66], [2.65, 4.18, 33.12], [3.23, 1.49, 32.61], [4.93, 1.23, 32.29], [2.44, 2.95, 32.07], [0.74, 2.69, 31.74], [0.17, 0.0, 31.23], [4.93, 3.85, 30.7], [3.24, 3.44, 30.62], [0.75, 3.75, 29.16], [2.45, 3.35, 29.08], [2.62, 1.82, 28.57], [3.24, 4.52, 28.07], [4.93, 4.32, 27.74], [2.48, 0.6, 27.47], [0.76, 0.38, 27.17], [0.2, 3.17, 26.54], [4.92, 1.49, 26.14], [3.29, 1.09, 26.08]], "relaxed_positions_A": [[4.87, 0.73, 7.72], [2.38, 4.64, 7.71], [3.11, 0.9, 7.54], [0.62, 4.48, 7.55], [0.0, 3.57, 9.03], [2.49, 1.8, 9.03], [3.08, 3.58, 9.06], [0.59, 1.79, 9.06], [4.96, 0.89, 10.64], [2.48, 4.48, 10.64], [3.06, 0.91, 10.62], [0.58, 4.47, 10.62], [4.96, 3.58, 12.17], [2.48, 1.79, 12.17], [3.07, 3.58, 12.17], [0.58, 1.79, 12.17], [4.96, 0.9, 13.72], [2.48, 4.48, 13.72], [3.07, 0.9, 13.72], [0.58, 4.48, 13.72], [4.96, 3.58, 15.27], [2.48, 1.79, 15.27], [3.07, 3.58, 15.27], [0.58, 1.79, 15.27], [4.96, 0.9, 16.82], [2.48, 4.48, 16.82], [3.07, 0.9, 16.82], [0.58, 4.48, 16.82], [4.96, 3.58, 18.37], [2.48, 1.79, 18.37], [3.07, 3.58, 18.37], [0.58, 1.79, 18.37], [4.96, 0.89, 19.93], [2.48, 4.48, 19.92], [3.07, 0.89, 19.92], [0.58, 4.47, 19.93], [4.95, 3.56, 21.48], [2.48, 1.79, 21.47], [3.06, 3.58, 21.45], [0.58, 1.78, 21.49], [4.95, 0.84, 23.01], [2.5, 4.45, 23.04], [3.07, 0.87, 23.01], [0.6, 4.45, 23.05], [4.89, 3.52, 24.5], [2.52, 1.82, 24.55], [3.1, 3.53, 24.47], [0.61, 1.72, 24.58], [0.77, 0.07, 42.88], [2.26, 5.06, 42.43], [2.8, 3.56, 42.32], [3.26, 0.89, 41.79], [4.97, 0.64, 41.51], [2.45, 2.34, 41.24], [0.75, 2.13, 40.93], [0.11, 4.84, 40.33], [4.93, 3.28, 39.87], [3.24, 2.85, 39.79], [0.76, 3.14, 38.34], [2.44, 2.74, 38.26], [2.65, 1.21, 37.72], [3.23, 3.89, 37.21], [4.93, 3.64, 36.89], [2.44, 5.35, 36.67], [0.75, 5.09, 36.34], [0.17, 2.4, 35.83], [4.93, 0.87, 35.29], [3.24, 0.47, 35.21], [0.76, 0.75, 33.77], [2.45, 0.34, 33.68], [2.65, 4.18, 33.14], [3.23, 1.49, 32.63], [4.93, 1.24, 32.3], [2.44, 2.95, 32.09], [0.75, 2.7, 31.76], [0.17, 0.01, 31.25], [4.93, 3.85, 30.72], [3.24, 3.45, 30.63], [0.75, 3.75, 29.17], [2.45, 3.35, 29.1], [2.63, 1.81, 28.6], [3.24, 4.52, 28.08], [4.93, 4.32, 27.75], [2.48, 0.61, 27.49], [0.77, 0.38, 27.19], [0.2, 3.17, 26.55], [4.92, 1.5, 26.16], [3.29, 1.1, 26.1]], "largest_force_eV_per_A": 0.026}, "run_times": ["structure search with the learned potential PET-MAD and D3 (88 atoms): 273 s on 16 vCPUs (AMD EPYC).", "r²SCAN+rVV10 potentials and edges of a bulk crystal in our DFT code, 2 runs (4 to 10 atoms): 4 to 12 s each on 16 vCPUs (AMD EPYC).", "HSE06 band edges of a bulk crystal in our DFT code, 2 runs (4 to 10 atoms): 7 to 8 s each on 16 vCPUs (AMD EPYC, Intel Xeon).", "r²SCAN+rVV10 relaxation of a slab in our DFT code, 3 runs (40 to 88 atoms): 39 to 70 s each on 16 vCPUs (AMD EPYC).", "r²SCAN+rVV10 single point of a slab in our DFT code, 3 runs (40 to 88 atoms): 10 to 28 s each on 16 vCPUs (AMD EPYC, Intel Xeon)."]}